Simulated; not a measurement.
{"material": "amorphous Mg₅₅Si₃₇Ti₈ oxynitride with 36% N", "family": "silicate, aluminate and oxynitride glasses", "design": {"Al": 0, "Mg": 55, "Sr": 0, "La": 0, "Y": 0, "Sc": 0, "Ta": 0, "Ti": 8, "nitrogen": 36}, "nominal_atomic_percent": {"Mg": 24.68, "Si": 16.6, "Ti": 3.59, "O": 35.28, "N": 19.85}, "method": "One small cell of this glass, which a learned potential quenched from the melt. r²SCAN in the DFT code relaxed the atoms without spin, in a cell whose volume the potential had set, and HSE06 was run on the result. A gap lies between a cell's highest filled and lowest empty levels at Γ, so tail and defect states count. The formation energy is from the elements' crystals and O₂ and N₂ molecules, with no correction. The quench is many orders of magnitude faster than any real melt's, and the glass has no hydrogen or pores, so a deposited film may be denser or lighter. This composition may crystallise, unmix or lose nitrogen when it is really melted.", "check_against_measurements": "None of these values has been checked against measurements.", "atoms_in_the_cell": {"Mg": 20, "N": 16, "O": 28, "Si": 13, "Ti": 3}, "shows_crystalline_order": false, "formation_energy_ev_per_atom": -2.237, "r2scan_gap_ev": 3.152, "hse06_gap_ev": 4.02, "relaxation": {"converged": true, "steps": 12, "energy_change_ev": -0.153, "largest_force_left_ev_per_angstrom": 0.024}, "structure_from_the_learned_potential": {"cubic_cell_side_angstrom": 9.802, "positions_angstrom": {"Mg": [[1.532, 7.156, 5.729], [5.737, 2.271, 7.186], [4.366, 4.825, 6.439], [9.021, 8.848, 7.83], [4.153, 8.927, 4.921], [7.843, 5.698, 0.773], [8.107, 2.316, 9.318], [4.561, 0.437, 1.894], [5.511, 1.894, 4.198], [3.619, 9.644, 7.909], [5.266, 4.701, 2.558], [1.3, 1.554, 0.487], [8.987, 6.036, 4.159], [6.457, 9.406, 9.103], [4.691, 7.604, 0.653], [0.932, 4.837, 1.816], [1.037, 1.632, 7.22], [2.886, 5.922, 3.692], [0.794, 2.006, 3.98], [7.701, 4.884, 7.068]], "N": [[0.61, 9.461, 1.158], [5.844, 5.703, 7.753], [2.501, 5.583, 6.715], [5.384, 7.643, 5.839], [4.607, 3.58, 8.605], [6.317, 9.086, 1.293], [8.375, 1.933, 1.626], [3.417, 1.886, 3.691], [3.664, 2.049, 1.062], [1.724, 2.846, 5.726], [1.196, 6.964, 1.967], [9.764, 4.647, 7.005], [1.098, 7.785, 8.688], [1.139, 4.891, 9.609], [9.222, 0.528, 6.099], [8.151, 9.266, 3.397]], "O": [[9.558, 7.746, 5.224], [2.582, 1.408, 8.592], [6.397, 3.209, 3.055], [1.073, 5.286, 4.53], [3.323, 0.557, 6.069], [8.262, 4.369, 9.185], [0.219, 2.496, 8.796], [3.411, 8.709, 1.663], [7.683, 2.777, 7.105], [3.285, 4.453, 2.437], [8.649, 4.616, 2.522], [4.517, 2.941, 5.814], [6.336, 7.185, 3.279], [7.345, 5.697, 5.215], [8.608, 2.57, 4.381], [6.554, 1.198, 5.639], [0.891, 0.026, 3.931], [5.12, 1.067, 8.666], [5.393, 9.724, 3.633], [7.281, 8.068, 7.805], [2.691, 7.792, 4.271], [4.858, 8.228, 8.482], [5.848, 5.434, 0.778], [3.716, 6.084, 9.499], [1.318, 2.814, 2.207], [8.249, 0.358, 9.218], [4.785, 5.458, 4.4], [8.684, 7.433, 0.611]], "Si": [[0.473, 7.801, 0.55], [2.981, 2.838, 2.373], [5.029, 5.109, 9.142], [0.019, 4.149, 8.626], [8.042, 1.753, 5.832], [5.867, 7.387, 7.422], [6.005, 6.515, 4.772], [3.197, 2.069, 5.361], [6.589, 8.807, 2.943], [1.315, 4.509, 6.02], [8.01, 3.077, 2.822], [9.308, 9.273, 4.662], [3.955, 2.174, 9.229]], "Ti": [[8.488, 0.085, 1.369], [2.051, 6.112, 8.582], [1.841, 8.59, 2.61]]}}, "structure_relaxed_by_dft": {"cubic_cell_side_angstrom": 9.802, "positions_angstrom": {"Mg": [[1.49, 7.226, 5.794], [5.731, 2.173, 7.183], [4.396, 4.759, 6.521], [8.954, 8.831, 7.871], [4.094, 8.956, 4.93], [7.925, 5.735, 0.767], [8.101, 2.361, 9.302], [4.59, 0.393, 1.856], [5.496, 1.872, 4.172], [3.412, 9.558, 8.086], [5.273, 4.666, 2.538], [1.124, 1.62, 0.511], [9.003, 5.966, 4.24], [6.417, 9.395, 9.09], [4.727, 7.572, 0.658], [1.127, 4.875, 1.784], [1.027, 1.604, 7.244], [2.948, 5.842, 3.928], [0.818, 1.978, 3.965], [7.671, 4.874, 7.067]], "N": [[0.575, 9.488, 1.124], [5.852, 5.722, 7.767], [2.522, 5.58, 6.691], [5.307, 7.625, 5.819], [4.64, 3.565, 8.593], [6.343, 9.051, 1.281], [8.442, 1.995, 1.609], [3.373, 1.851, 3.751], [3.885, 2.133, 1.151], [1.7, 2.846, 5.771], [1.181, 6.987, 1.848], [9.727, 4.745, 6.974], [1.274, 7.885, 8.591], [1.158, 4.947, 9.552], [9.219, 0.517, 6.099], [8.138, 9.286, 3.36]], "O": [[9.533, 7.741, 5.185], [2.548, 1.452, 8.746], [6.429, 3.202, 3.068], [1.075, 5.266, 4.532], [3.219, 0.538, 6.163], [8.264, 4.399, 9.167], [0.192, 2.559, 8.75], [3.408, 8.698, 1.606], [7.671, 2.764, 7.09], [3.247, 4.468, 2.502], [8.662, 4.654, 2.541], [4.504, 2.887, 5.85], [6.304, 7.168, 3.28], [7.33, 5.706, 5.232], [8.639, 2.571, 4.375], [6.563, 1.19, 5.595], [0.883, 0.006, 3.9], [5.05, 1.021, 8.673], [5.359, 9.694, 3.614], [7.205, 8.132, 7.736], [2.646, 7.769, 4.255], [4.799, 8.205, 8.486], [5.911, 5.425, 0.793], [3.761, 6.04, 9.554], [1.373, 2.801, 2.176], [8.184, 0.404, 9.206], [4.831, 5.383, 4.418], [8.765, 7.436, 0.303]], "Si": [[0.524, 7.867, 0.432], [3.025, 2.818, 2.408], [5.083, 5.088, 9.158], [0.009, 4.214, 8.582], [8.048, 1.746, 5.818], [5.808, 7.402, 7.403], [5.985, 6.509, 4.778], [3.162, 2.05, 5.42], [6.58, 8.788, 2.942], [1.297, 4.513, 6.03], [8.041, 3.109, 2.832], [9.304, 9.27, 4.633], [3.986, 2.178, 9.289]], "Ti": [[8.459, 0.128, 1.357], [2.147, 6.124, 8.554], [1.844, 8.535, 2.568]]}}, "run_times": ["a learned potential's quench at 7 K/ps in LAMMPS, 4 melts to a run, 4 runs (397 to 401 atoms): 4,176 to 4,391 s each on 4 vCPUs (AMD EPYC).", "a learned potential's quench of 6 small cells in LAMMPS (80 atoms): 273 s on 4 vCPUs (AMD EPYC).", "r²SCAN relaxation, 6 runs (80 to 81 atoms): 20 to 79 s each on 16 vCPUs (AMD EPYC).", "r²SCAN single point, 6 runs (80 to 81 atoms): 6 to 25 s each on 16 vCPUs (AMD EPYC, Intel Xeon).", "HSE06 single point, 6 runs (80 to 81 atoms): 13 to 39 s each on 16 vCPUs (AMD EPYC, Intel Xeon)."]}